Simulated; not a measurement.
{"title": "He dissolved in IrO₂, between its sites and at its vacancies", "series": ["He in conducting borides, oxides and phosphides, at vacancies", "He in conducting borides, oxides and phosphides, between the sites", "Light impurities in IrO₂, at Ir vacancies", "Light impurities in IrO₂, at O vacancies", "Light impurities in IrO₂, between the sites"], "method": "Plane-wave PAW DFT in VASP 6.6.1, in a neutral periodic cell of the ideal crystal, of fixed size, with no spin–orbit coupling. The supercells have no spin, though PBEsol tested the guest's main structures for a moment. The learned potentials PET-MAD-S 1.6 and PET-OMAD-S 1.0 proposed structures and shaped the optimiser's steps, and give none of the values. r²SCAN relaxed them with quicker settings: a coarse 2×2×2 k-mesh, a smearing of 0.2 eV, a cutoff of 400 eV, and softer PAW datasets, some with fewer semicore shells. Those also gave the guest's force constants, by central differences with the host held still. Its final energies are single points at 500 eV, with the recommended or harder datasets, on a 5×5×5 mesh in the coarse mesh's density (Harris's energy), extrapolated from a smearing of 0.1 eV to none. For those each structure was given any symmetry that it had within 0.1 Å, and stretched to those datasets' lattice, which was relaxed at 800 eV. r²SCAN+rVV10, PBEsol and RPBE gave single points at those structures on the coarse mesh, stretched to each one's own lattice (for r²SCAN+rVV10 only to first order, by the pressure), and take r²SCAN's correction for the mesh and its force constants. Each relaxed its own gases and elements.", "search": "Each potential relaxed the guest from starts all over the crystal and within 2.8 Å of each vacancy, and shook the lowest forms. Forms with a neighbour of another element in the vacancy, and the guest at that neighbour's site, were also sought. r²SCAN screened the unlike low ones by single points, and relaxed the likeliest. A lower form can be missed, and the guest meets no other defect or guest. Twenty random cases were searched again, harder and from another seed but with the same potentials. They gave no lower interstitial, and one trap that was 0.04 eV lower. ", "definitions": "A solution energy is that of putting one guest atom in the crystal, in the lowest form found, and is positive where that costs energy. It's static unless it has the zero-point energies, of the guest and the gas alone. At a vacancy the guest may take the empty site or lie beside it, and the removed atom joins its own pure element (face-centred cubic Ir; O₂ gas), so those energies are lower in a crystal that is poor in that element, and the sites are not for one equilibrium. A binding energy is that gained when an interstitial guest meets a vacancy that is already there. A solubility is the guests per host atom in equilibrium with 1 bar of each named gas, for an ideal gas and guests that don't meet. Above about −2 it only says how far the guest's activity must fall for the solution to be dilute, and any compound that the guest forms with the host would cap it. Values at a temperature count the guest's own harmonic vibrations and its equivalent places, but not the host's vibrations, expansion, melting or changes of phase, which can be worth a decade or two. A relaxation volume is the defect's swelling of the crystal at a fixed shape: the rise in the cell's pressure times its volume, over the bulk modulus for an even scaling of the perfect crystal. A free crystal's can differ much where the crystal is anisotropic or its atoms shift under pressure, and a small one even in sign. The strain energy is roughly what the even swelling would release, and hasn't been taken off.", "known_errors": "We found no sound measurement for this sort of guest and host, so these values are unchecked. In tests, a still finer mesh moved solution and binding energies by up to 0.07 eV (6%) in eight cases, harder datasets at 600 eV by up to 0.04 eV (1%) in six, and a self-consistent density moved five solution energies by up to 0.03 eV (1%). Seventeen metals' vacancies were within 3% of a second program's. The fine mesh's own correction can be 0.6 eV (20 to 60%), so the other methods, which borrow it, aren't wholly independent. The cell's size wasn't tested. Relaxation volumes come from the coarse mesh, and were up to 12% off for five interstitials, and probably about 20% for copper's vacancy, though one doubtful test gave 50%.", "host": {"name": "IrO₂", "structure": "rutile", "space_group": "P4_2/mnm (136)", "r²SCAN lattice constants, Å": [4.505, 4.505, 3.177], "r²SCAN bulk modulus, under a uniform stretch with no relaxation, GPa": 307, "supercell": "144 sites, about 13 Å or more from their images", "formation energy, eV per atom": {"r²SCAN": -0.89, "r²SCAN+rVV10": -0.94, "PBEsol": -0.85, "RPBE": -0.58}, "r²SCAN mean Bader charges, e": {"Ir": 1.75, "O": -0.87}}, "forms": {"as an interstitial": {"solution energy, eV": {"from He gas": {"static": {"r²SCAN": 2.06, "r²SCAN+rVV10": 2.0, "PBEsol": 2.01, "RPBE": 2.25}, "with zero-point energies": {"r²SCAN": 2.18, "r²SCAN+rVV10": 2.11, "PBEsol": 2.12, "RPBE": 2.36}}}, "agreement": "r²SCAN, r²SCAN+rVV10, PBEsol and RPBE put the static solution energy from He gas from 2.00 to 2.25 eV, a spread of 12% of r²SCAN's value.", "log₁₀ of the solubility in this form": {"under He": {"100 °C": {"r²SCAN": -35.0, "r²SCAN+rVV10": -34.2, "PBEsol": -34.3, "RPBE": -37.6}, "400 °C": {"r²SCAN": -22.2, "r²SCAN+rVV10": -21.8, "PBEsol": -21.8, "RPBE": -23.6}, "800 °C": {"r²SCAN": -16.3, "r²SCAN+rVV10": -16.0, "PBEsol": -16.0, "RPBE": -17.2}}}, "r²SCAN's lowest form": {"form": "The guest lies 1.64 Å from the nearest site, which is one of O.", "guest's nearest atoms' distances, Å": {"O": [1.92, 1.92, 2.26, 2.26, 2.26, 2.26], "Ir": [2.31, 2.31]}, "guest's Bader charge, e": -0.04, "guest's Bader volume, Å³": 4.3, "quanta of the guest's vibrations, meV": [30, 66, 127], "relaxation volume, Å³": 1.9, "strain energy of the fixed cell, eV": 0.0, "atoms around the guest (x y z from it, Å)": "O -1.59 1.07 0.00; O 1.59 -1.07 0.00; O -0.85 -1.39 -1.57; O 0.85 1.39 -1.57; O -0.85 -1.39 1.57; O 0.85 1.39 1.57; Ir -0.02 2.31 0.00; Ir 0.02 -2.31 0.00; Ir -2.26 0.02 -1.58; Ir 2.26 -0.02 -1.58; Ir -2.26 0.02 1.58; Ir 2.26 -0.02 1.58; O -3.12 -0.85 0.00; O 3.12 0.85 0.00"}}, "at the Ir vacancy": {"lone vacancy's formation energy, eV": {"r²SCAN": 3.89, "r²SCAN+rVV10": 3.99, "PBEsol": 3.05, "RPBE": 2.29}, "solution energy, with the making of the vacancy, eV": {"from He gas": {"static": {"r²SCAN": 4.91, "r²SCAN+rVV10": 5.0, "PBEsol": 4.04, "RPBE": 3.44}, "with zero-point energies": {"r²SCAN": 5.01, "r²SCAN+rVV10": 5.1, "PBEsol": 4.13, "RPBE": 3.54}}}, "binding energy, eV": {"static": {"r²SCAN": 1.04, "r²SCAN+rVV10": 1.0, "PBEsol": 1.02, "RPBE": 1.1}, "with zero-point energies": {"r²SCAN": 1.05, "r²SCAN+rVV10": 1.01, "PBEsol": 1.03, "RPBE": 1.12}}, "agreement": "r²SCAN, r²SCAN+rVV10, PBEsol and RPBE put the static binding energy from 1.00 to 1.10 eV, a spread of 10% of r²SCAN's value.", "log₁₀ of the vacancies per host atom that would trap half of the guests": {"100 °C": {"r²SCAN": -14.3, "r²SCAN+rVV10": -13.7, "PBEsol": -14.1, "RPBE": -15.2}, "400 °C": {"r²SCAN": -8.0, "r²SCAN+rVV10": -7.7, "PBEsol": -7.8, "RPBE": -8.5}, "800 °C": {"r²SCAN": -5.1, "r²SCAN+rVV10": -4.8, "PBEsol": -5.0, "RPBE": -5.4}}, "in r²SCAN": {"form": "The guest is on a site of Ir, 0.0 Å from its centre.", "guest's nearest atoms' distances, Å": {"O": [2.07, 2.07, 2.13, 2.13, 2.13, 2.13]}, "guest's Bader charge, e": -0.02, "guest's Bader volume, Å³": 5.3, "quanta of the guest's vibrations, meV": [49, 70, 76], "relaxation volume, Å³": 0.1, "strain energy of the fixed cell, eV": 0.0, "atoms around the guest (x y z from it, Å)": "O 1.47 1.47 0.00; O -1.47 -1.47 0.00; O -0.90 0.90 1.70; O 0.90 -0.90 1.70; O -0.90 0.90 -1.70; O 0.90 -0.90 -1.70; Ir 0.00 0.00 3.14; Ir 0.00 0.00 -3.14; O -1.37 3.09 0.00; O -3.09 1.37 0.00; O 3.09 -1.37 0.00; O 1.37 -3.09 0.00"}}, "at the O vacancy": {"lone vacancy's formation energy, eV": {"r²SCAN": 3.6, "r²SCAN+rVV10": 3.71, "PBEsol": 3.5, "RPBE": 2.9}, "solution energy, with the making of the vacancy, eV": {"from He gas": {"static": {"r²SCAN": 5.49, "r²SCAN+rVV10": 5.57, "PBEsol": 5.35, "RPBE": 4.91}, "with zero-point energies": {"r²SCAN": 5.59, "r²SCAN+rVV10": 5.67, "PBEsol": 5.45, "RPBE": 5.01}}}, "binding energy, eV": {"static": {"r²SCAN": 0.17, "r²SCAN+rVV10": 0.14, "PBEsol": 0.16, "RPBE": 0.25}, "with zero-point energies": {"r²SCAN": 0.18, "r²SCAN+rVV10": 0.14, "PBEsol": 0.17, "RPBE": 0.25}}, "agreement": "r²SCAN, r²SCAN+rVV10, PBEsol and RPBE put the static binding energy from 0.14 to 0.25 eV, a spread of 65% of r²SCAN's value.", "log₁₀ of the vacancies per host atom that would trap half of the guests": {"100 °C": {"r²SCAN": -2.8, "r²SCAN+rVV10": -2.3, "PBEsol": -2.6, "RPBE": -3.8}, "400 °C": {"r²SCAN": -1.7, "r²SCAN+rVV10": -1.5, "PBEsol": -1.6, "RPBE": -2.3}, "800 °C": {"r²SCAN": -1.2, "r²SCAN+rVV10": -1.1, "PBEsol": -1.2, "RPBE": -1.6}}, "in r²SCAN": {"form": "The guest lies 1.52 Å from the nearest site, which is one of O. Site with no atom of its own within 0.7 Å: O (1.5 Å from the guest).", "guest's nearest atoms' distances, Å": {"O": [1.98, 2.23, 2.23, 2.28, 2.28], "Ir": [2.23, 2.34]}, "guest's Bader charge, e": -0.06, "guest's Bader volume, Å³": 4.4, "quanta of the guest's vibrations, meV": [42, 69, 101], "relaxation volume, Å³": -0.5, "strain energy of the fixed cell, eV": 0.0, "atoms around the guest (x y z from it, Å)": "O -1.67 1.06 0.00; O 0.73 1.42 1.55; O 0.73 1.42 -1.55; Ir -0.07 -2.23 0.00; O -0.96 -1.34 1.57; O -0.96 -1.34 -1.57; Ir -0.14 2.34 0.00; Ir 2.13 0.01 1.50; Ir 2.13 0.01 -1.50; Ir -2.38 0.05 1.59; Ir -2.38 0.05 -1.59; O 3.00 0.89 0.00; O -3.23 -0.82 0.00; O 1.28 -0.83 3.14; O 1.28 -0.83 -3.14"}}}, "run_times": ["a perfect crystal, relaxed in r²SCAN in VASP, 3 runs (1 to 6 atoms): 86 to 685 s each on 32 vCPUs (AMD EPYC, Intel Xeon).", "a perfect crystal, relaxed in PBEsol in VASP, 2 runs (1 to 6 atoms): 42 to 514 s each on 32 vCPUs (AMD EPYC).", "a perfect crystal, relaxed in RPBE in VASP, 2 runs (1 to 6 atoms): 52 to 470 s each on 32 vCPUs (AMD EPYC).", "a perfect crystal, relaxed in r²SCAN+rVV10 in VASP, 2 runs (1 to 6 atoms): 92 to 683 s each on 32 vCPUs (AMD EPYC).", "a reference gas, relaxed in r²SCAN in VASP, with its vibrations, 2 runs (1 to 2 atoms): 48 to 478 s each on 16 vCPUs (AMD EPYC).", "a reference gas, relaxed in PBEsol in VASP, with its vibrations, 2 runs (1 to 2 atoms): 33 to 297 s each on 16 vCPUs (AMD EPYC).", "a reference gas, relaxed in RPBE in VASP, with its vibrations, 2 runs (1 to 2 atoms): 43 to 297 s each on 16 vCPUs (AMD EPYC).", "a reference gas, relaxed in r²SCAN+rVV10 in VASP, with its vibrations, 2 runs (1 to 2 atoms): 65 to 1,077 s each on 16 vCPUs (AMD EPYC).", "single points in r²SCAN and r²SCAN+rVV10 in VASP, with Bader charges by critic2, and r²SCAN's levels on the fine mesh, 8 runs (143 to 145 atoms): 5,995 to 10,265 s each on 32 vCPUs (AMD EPYC, Intel Xeon).", "a PBEsol single point in VASP, on the coarse mesh, 8 runs (143 to 145 atoms): 1,045 to 1,549 s each on 16 vCPUs (AMD EPYC, Intel Xeon).", "a RPBE single point in VASP, on the coarse mesh, 8 runs (143 to 145 atoms): 1,299 to 2,446 s each on 16 vCPUs (AMD EPYC, Intel Xeon).", "a search for forms and paths with the learned potential PET-MAD-S 1.6, which only proposes structures (145 atoms): 877 s on 8 vCPUs (AMD EPYC).", "a search for forms and paths with the learned potential PET-OMAD-S 1.0, which only proposes structures (145 atoms): 381 s on 8 vCPUs (AMD EPYC).", "the choice of the next runs, with any further paths from the learned potential PET-MAD-S 1.6, 3 runs: 1 to 2 s each on 4 vCPUs (AMD EPYC, Intel Xeon).", "a r²SCAN single point in VASP, to screen a proposed structure, 7 runs (144 to 145 atoms): 802 to 2,449 s each on 16 vCPUs (AMD EPYC, Intel Xeon).", "a r²SCAN relaxation in VASP, with the guest's force constants, 4 runs (144 to 145 atoms): 2,231 to 3,911 s each on 32 vCPUs (AMD EPYC).", "a r²SCAN search for a saddle in VASP, with the guest's force constants and a descent to its ends, 2 runs (145 atoms): 3,776 to 4,640 s each on 32 vCPUs (Intel Xeon).", "PBEsol single points in VASP, with and without spin, 4 runs (144 to 145 atoms): 2,354 to 2,733 s each on 16 vCPUs (AMD EPYC, Intel Xeon).", "a search for single sites' forms with the learned potential PET-MAD-S 1.6, which only proposes structures, 2 runs (143 atoms): 1,388 to 1,789 s each on 4 vCPUs (AMD EPYC).", "a search for single sites' forms with the learned potential PET-OMat-S 1.0, which only proposes structures, 2 runs (143 atoms): 1,031 to 1,312 s each on 4 vCPUs (AMD EPYC).", "a r²SCAN relaxation in VASP, 2 runs (143 atoms): 1,878 to 2,682 s each on 32 vCPUs (AMD EPYC).", "a search for the guest's forms at a vacancy with the learned potential PET-MAD-S 1.6, which only proposes structures, 4 runs (144 atoms): 347 to 702 s each on 8 vCPUs (AMD EPYC, Intel Xeon).", "a search for the guest's forms at a vacancy with the learned potential PET-OMAD-S 1.0, which only proposes structures, 2 runs (144 atoms): 186 to 220 s each on 8 vCPUs (AMD EPYC)."]}